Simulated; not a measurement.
{"material": "F-43m AlP(110) on I4mm BaSrTi₂O₆(100) [perovskite (110)]", "family": "junctions of semiconductors and insulators", "design": {"substrate": "BaSrTi2O6", "film": "AlP", "fit": 1}, "method": "One abrupt interface between two stoichiometric slabs in vacuum, at 0 K, with the film strained to the substrate. Indices are on the axes of each space group's standard setting. Each crystal was relaxed beforehand in r²SCAN+rVV10 in VASP. The learned potential PET-MAD ranked its faces and endings, and with D3 chose the arrangement, and but for magnetic metals and some other magnets set the film's thinning and inner displacements and each slab's far face, which DFT holds as they are. r²SCAN+rVV10 in our DFT code (PAW, 480 eV, dipole correction) relaxed up to 6 Å on each side of the interface, and the same atoms of each slab alone, for up to three pairs of endings. The values are those of the pair with the highest work of separation less the cost of its two cuts, which is the potential's less what the bare slabs gain in DFT. Band edges are those of the unstrained bulk crystals in HSE06, plus any spin–orbit shift from r²SCAN in VASP, lined up by the atoms' potentials in each slab's middle, and followed to the interface along any field there.", "check_against_measurements": {"summary": "The valence offsets were compared with published measurements on 103 pairs, whatever face was measured, and the conduction offsets on 40, many of them derived from measured gaps. They were 0.91 and 0.93 eV off (root mean square). Half of the valence offsets were within 0.38 eV, but 19 missed by over 1 eV, and the worst by 3.9 eV. Sorted afterwards, those with a face that is said to be made neutral by a partly filled plane, or with a warning of a field, did no better than predicting no change, and those with a gap of over 6 eV were about 1.2 eV off. The work and the dipole are unchecked. About a fifth of the library was added after this comparison: most of its magnets, ordered alloys and semimetals, every crystal of over 24 atoms, and those with Pr, Nd or a noble gas.", "properties": {"valence offset": {"bar": "missed, with a mean error in a change of 0.92 eV, against a bar of 0.35 and 1.76 for predicting no change", "least_change_taken_as_resolved": "0.95 eV"}, "conduction offset": {"bar": "missed, with a mean error in a change of 0.70 eV, against a bar of 0.35 and 1.42 for predicting no change", "least_change_taken_as_resolved": "0.95 eV"}}}, "known_limit": "Our DFT code often warns that a k-mesh, which is shifted off Γ, lacks the crystal's symmetry. For 107 bulk crystals with that warning, the HSE06 gaps were within 0.1 eV of VASP's. Its effect on the slabs is untested.", "warnings": ["BaSrTi₂O₆ is a small ordered cell, which stands for a crystal whose mixed atoms are usually disordered. Its gap and band edges may differ from a random one's by a few tenths of an eV.", "Nothing tests how far the two crystals would react in time, or whether this interface could be grown. Other faces, endings or oxygen contents can give very different values."], "caution": "Some of these results are doubtful; see the notes after them.", "substrate": {"formula": "BaSrTi2O6", "space_group": "I4mm", "lattice_lengths_A": [5.577, 5.577, 7.928], "face": "(100)", "cells_in_the_ending": 1, "outer_planes_before_relaxing": "O₂, BaSrTi₂O₂ at 1.4 Å, O₄ at 2.8 Å (the cut goes through a plane of O₄, and leaves it partly filled, with O₂)", "on_the_relaxed_bare_face": "each element's outermost atom lies at a depth of 0.0 Å for O, 0.9 Å for Ba, 1.1 Å for Sr and 1.2 Å for Ti", "hse06_gap_eV": 3.31, "r2scan_rvv10_gap_without_spin_orbit_coupling_eV": 2.23, "spin_orbit_coupling_included": true, "bare_ionisation_energy_eV": 7.02, "bare_electron_affinity_eV": 3.72}, "film": {"formula": "AlP", "space_group": "F-43m", "lattice_lengths_A": [5.464, 5.464, 5.464], "face": "(110)", "cells_in_the_ending": 1, "outer_planes_before_relaxing": "AlP, AlP at 1.9 Å", "on_the_relaxed_bare_face": "each element's outermost atom lies at a depth of 0.0 Å for P and 0.6 Å for Al", "note": "The lattice lengths are the unstrained crystal's, and the bare levels the strained film's.", "hse06_gap_eV": 2.27, "r2scan_rvv10_gap_without_spin_orbit_coupling_eV": 1.86, "spin_orbit_coupling_included": false, "bare_ionisation_energy_eV": 6.41, "bare_electron_affinity_eV": 4.15}, "fit": "2 cells of AlP(110) on 1 of BaSrTi₂O₆(100), with [001] along [010], in 44.2 Å² and 110 atoms; the film is strained by +2.6% and +2.1% in the plane and −1.1% along its normal", "values": {"valence_offset_eV": 2.81, "conduction_offset_eV": 1.77, "work_of_separation_J_per_m2": 1.56, "shortest_distance_across_A": 1.82, "interface_dipole_eV": 2.2, "alignment": "staggered (type II), with the lower conduction edge in BaSrTi₂O₆ and the higher valence edge in AlP"}, "standard_errors": {"valence_offset_eV": 0.2, "conduction_offset_eV": 0.2, "interface_dipole_eV": 0.2}, "definitions": {"valence_offset_eV": "The film's valence edge less the substrate's.", "conduction_offset_eV": "The film's conduction edge less the substrate's.", "work_of_separation_J_per_m2": "The energy to part the interface into two relaxed slabs, with the film still strained.", "shortest_distance_across_A": "The shortest distance between an atom of the substrate and one of the film.", "interface_dipole_eV": "How far joining raises the film's levels against the substrate's, from where a common vacuum level puts them.", "standard_errors": "Rough allowances for tied endings, a field in a slab, charge in r²SCAN's bands or a semimetal's gap on the k-mesh. They aren't statistical, and leave out the method's own error."}, "search": ["the learned potential PET-MAD, with D3's dispersion, relaxed 32 placings, and has a work of separation of 1.67 J/m² for this one", "BaSrTi₂O₆ ends, before relaxing and in one cell of its face, in O₂, BaSrTi₂O₂ at 1.4 Å, O₄ at 2.8 Å (the cut goes through a plane of O₄, and leaves it partly filled, with O₂)", "AlP ends, before relaxing and in one cell of its face, in AlP, AlP at 1.9 Å", "BaSrTi₂O₆'s indices are on its ordered cell's axes, and its (100) is the (110) face of its parent perovskite"], "other_endings": [], "bonding": "shortest distance across 1.82 Å (Al–O, the film's atom first); contacts within 1.17 times their covalent radii and 0.7 Å of both atoms' shortest: Al–O 4.5 per nm² at 1.82 Å, P–Sr 2.3 per nm² at 2.96 Å, P–Ba 2.3 per nm² at 3.00 Å", "structure": {"cell_A": [[5.577, 0.0, 0.0], [0.0, 7.928, 0.0], [0.0, 0.0, 51.2]], "symbols": "O O Ba Sr Ti Ti O O O O O O Ba Sr Ti Ti O O O O O O Ba Sr Ti Ti O O O O O O Ba Sr Ti Ti O O O O O O Ba Sr Ti Ti O O O O O O Ba Sr Ti Ti O O O O O O Ba Sr Ti Ti O O O O Al P Al P Al P Al P Al P Al P Al P Al P Al P Al P Al P Al P Al P Al P Al P Al P Al P Al P Al P Al P", "substrate_atoms": 70, "positions_from_the_learned_potential_A": [[1.21, 2.05, 6.58], [4.34, 5.78, 6.58], [5.57, 7.88, 7.5], [5.55, 3.92, 7.75], [3.04, 5.9, 7.75], [2.51, 1.96, 7.74], [2.77, 7.87, 7.63], [2.8, 3.89, 7.74], [4.06, 5.95, 9.24], [1.21, 5.86, 8.94], [1.5, 1.87, 9.23], [4.34, 1.91, 8.96], [2.77, 3.93, 10.51], [2.8, 7.92, 10.5], [5.52, 1.98, 10.47], [0.05, 5.98, 10.46], [5.57, 3.87, 10.46], [0.02, 7.84, 10.47], [1.4, 1.91, 11.87], [4.18, 1.91, 11.87], [4.19, 5.87, 11.88], [1.39, 5.87, 11.88], [0.0, 7.89, 13.27], [0.0, 3.95, 13.27], [2.79, 5.95, 13.27], [2.79, 1.98, 13.27], [2.79, 7.84, 13.27], [2.79, 3.88, 13.27], [4.19, 5.87, 14.66], [1.39, 5.87, 14.66], [1.4, 1.91, 14.67], [4.18, 1.91, 14.67], [2.79, 3.93, 16.06], [2.79, 7.92, 16.06], [0.0, 1.98, 16.06], [0.0, 5.95, 16.06], [0.0, 3.88, 16.06], [0.0, 7.84, 16.06], [1.4, 1.91, 17.45], [4.18, 1.91, 17.45], [4.19, 5.87, 17.45], [1.39, 5.87, 17.45], [0.0, 7.89, 18.84], [0.0, 3.95, 18.84], [2.79, 5.95, 18.84], [2.79, 1.98, 18.84], [2.79, 7.84, 18.84], [2.79, 3.88, 18.84], [4.19, 5.89, 20.3], [1.41, 5.88, 20.25], [1.42, 1.89, 20.26], [4.19, 1.9, 20.31], [2.82, 3.93, 21.61], [2.78, 7.91, 21.61], [5.55, 1.98, 21.62], [5.55, 5.94, 21.62], [0.05, 3.88, 21.61], [0.02, 7.84, 21.67], [1.52, 1.91, 23.0], [4.38, 1.96, 23.17], [4.39, 5.8, 23.18], [1.52, 5.88, 22.98], [0.09, 7.89, 24.45], [0.1, 3.93, 24.38], [2.72, 5.96, 24.34], [2.73, 2.03, 24.35], [2.94, 7.82, 24.28], [2.91, 3.87, 24.36], [1.53, 5.84, 25.73], [1.55, 1.91, 25.75], [3.23, 7.83, 44.04], [2.14, 5.85, 44.62], [0.84, 5.85, 42.64], [5.05, 7.83, 42.57], [3.62, 7.83, 40.64], [2.24, 5.85, 40.68], [0.85, 5.85, 38.76], [5.06, 7.83, 38.76], [3.64, 7.83, 36.84], [2.27, 5.85, 36.84], [0.85, 5.85, 34.93], [5.06, 7.83, 34.93], [3.64, 7.83, 33.02], [2.27, 5.85, 33.02], [0.84, 5.85, 31.09], [5.05, 7.83, 31.14], [3.62, 7.83, 29.22], [2.28, 5.84, 29.21], [0.76, 5.84, 27.37], [5.02, 7.83, 27.39], [3.23, 3.87, 44.04], [2.14, 1.88, 44.62], [0.84, 1.88, 42.64], [5.05, 3.86, 42.57], [3.62, 3.87, 40.64], [2.24, 1.89, 40.68], [0.85, 1.88, 38.76], [5.06, 3.87, 38.76], [3.64, 3.87, 36.84], [2.27, 1.88, 36.84], [0.85, 1.88, 34.93], [5.06, 3.87, 34.93], [3.64, 3.87, 33.02], [2.27, 1.88, 33.02], [0.84, 1.89, 31.09], [5.04, 3.87, 31.12], [3.64, 3.87, 29.17], [2.28, 1.89, 29.21], [0.76, 1.9, 27.38], [4.99, 3.87, 27.29]], "relaxed_positions_A": [[1.21, 2.05, 6.58], [4.34, 5.78, 6.58], [5.57, 7.88, 7.5], [5.55, 3.92, 7.75], [3.04, 5.9, 7.75], [2.51, 1.96, 7.74], [2.77, 7.87, 7.63], [2.8, 3.89, 7.74], [4.06, 5.95, 9.24], [1.21, 5.86, 8.94], [1.5, 1.87, 9.23], [4.34, 1.91, 8.96], [2.77, 3.93, 10.51], [2.8, 7.92, 10.5], [5.52, 1.98, 10.47], [0.05, 5.98, 10.46], [5.57, 3.87, 10.46], [0.02, 7.84, 10.47], [1.4, 1.91, 11.87], [4.18, 1.91, 11.87], [4.19, 5.87, 11.88], [1.39, 5.87, 11.88], [0.0, 7.89, 13.27], [0.0, 3.95, 13.27], [2.79, 5.95, 13.27], [2.79, 1.98, 13.27], [2.79, 7.84, 13.27], [2.79, 3.88, 13.27], [4.19, 5.87, 14.66], [1.39, 5.87, 14.66], [1.4, 1.91, 14.67], [4.18, 1.91, 14.67], [2.79, 3.93, 16.06], [2.79, 7.92, 16.06], [0.0, 1.98, 16.06], [0.0, 5.95, 16.06], [0.0, 3.88, 16.06], [0.0, 7.84, 16.06], [1.4, 1.91, 17.45], [4.18, 1.91, 17.45], [4.19, 5.87, 17.45], [1.39, 5.87, 17.45], [0.0, 7.89, 18.84], [0.0, 3.95, 18.84], [2.79, 5.95, 18.84], [2.79, 1.98, 18.84], [2.79, 7.84, 18.84], [2.79, 3.88, 18.84], [4.19, 5.89, 20.29], [1.41, 5.88, 20.23], [1.42, 1.89, 20.24], [4.19, 1.9, 20.29], [2.82, 3.93, 21.61], [2.78, 7.92, 21.61], [5.56, 1.99, 21.62], [5.56, 5.95, 21.62], [0.06, 3.87, 21.59], [0.02, 7.84, 21.64], [1.53, 1.9, 22.97], [4.39, 1.96, 23.15], [4.39, 5.8, 23.17], [1.53, 5.89, 22.96], [0.09, 7.89, 24.46], [0.12, 3.93, 24.39], [2.72, 5.96, 24.34], [2.72, 2.02, 24.35], [2.93, 7.82, 24.27], [2.9, 3.87, 24.32], [1.52, 5.83, 25.71], [1.53, 1.93, 25.73], [3.2, 7.83, 44.05], [2.11, 5.85, 44.63], [0.82, 5.85, 42.65], [5.03, 7.83, 42.58], [3.59, 7.83, 40.65], [2.21, 5.85, 40.68], [0.82, 5.85, 38.76], [5.03, 7.83, 38.76], [3.61, 7.83, 36.85], [2.24, 5.85, 36.85], [0.82, 5.85, 34.94], [5.03, 7.83, 34.94], [3.61, 7.83, 33.03], [2.24, 5.85, 33.03], [0.82, 5.84, 31.11], [5.04, 7.83, 31.14], [3.6, 7.83, 29.23], [2.26, 5.84, 29.2], [0.76, 5.83, 27.36], [5.01, 7.83, 27.39], [3.2, 3.87, 44.05], [2.11, 1.88, 44.63], [0.82, 1.88, 42.65], [5.03, 3.87, 42.58], [3.59, 3.87, 40.65], [2.21, 1.89, 40.68], [0.82, 1.88, 38.76], [5.03, 3.87, 38.76], [3.61, 3.87, 36.85], [2.24, 1.88, 36.85], [0.82, 1.88, 34.94], [5.03, 3.87, 34.94], [3.61, 3.87, 33.03], [2.24, 1.88, 33.03], [0.82, 1.89, 31.11], [5.03, 3.87, 31.12], [3.63, 3.87, 29.19], [2.26, 1.89, 29.21], [0.76, 1.91, 27.38], [4.97, 3.86, 27.26]], "largest_force_eV_per_A": 0.026}, "notes_on_the_results": {"warnings": ["BaSrTi₂O₆'s bare levels, and so the dipole, are those of its partly filled plane, and may be far from a real surface's. So may the line-up, where the crystals hardly bond.", "In r²SCAN's narrower gaps the two crystals' bands overlap, so charge that passes between them may make the offsets too small.", "The joined cell has rearranged, moving an atom of O in BaSrTi₂O₆ by 2.6 Å, and another search could end elsewhere."]}, "run_times": ["structure search with the learned potential PET-MAD and D3 (110 atoms): 223 s on 16 vCPUs (Intel Xeon).", "r²SCAN+rVV10 potentials and edges of a bulk crystal in our DFT code, 2 runs (2 to 10 atoms): 10 to 12 s each on 16 vCPUs (AMD EPYC).", "HSE06 band edges of a bulk crystal in our DFT code, 2 runs (2 to 10 atoms): 4 to 11 s each on 16 vCPUs (AMD EPYC).", "r²SCAN+rVV10 relaxation of a slab in our DFT code, 3 runs (40 to 110 atoms): 26 to 154 s each on 16 vCPUs (AMD EPYC).", "r²SCAN+rVV10 single point of a slab in our DFT code, 3 runs (40 to 110 atoms): 12 to 124 s each on 16 vCPUs (AMD EPYC)."]}